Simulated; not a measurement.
{"formula": "BaTe3O8", "space_group": "C2/c", "property": "dielectric response", "method": {"name": "r²SCAN perturbation theory, at 0 K", "program": "dft", "known_error": "In our tests against measurements, in r²SCAN, electronic permittivities of main-group and closed-shell compounds were typically 4% too high (65 crystals), and static ones under 20 were 4% off (85, mostly measured at room temperature)."}, "notes": ["The indices and the reflectance, at normal incidence, hold well below the gap and above the vibrations, and the polarisability is by Clausius and Mossotti's relation. A single permittivity is a mean over directions, and the single index and the reflectance follow from the mean electronic permittivity. The principal indices are listed lowest first, and the birefringence is their spread.", "Tensors have x along a and y in the plane of a and b, and a Born tensor is that of the atom at its site's listed position, with a row for each direction of the field. An element's sites are numbered in the structure's order.", "The listed frequencies are harmonic, at Γ and transverse, with each degenerate set given once. Stability away from Γ wasn't calculated.", "The values leave out spin–orbit coupling.", "The remaining notes are on the crystal's structure and ground state.", "The gap in r²SCAN is typically 20 to 30% too narrow, by our tests."], "caution": "The crystal's structure or ground state is in some doubt; see the notes after the results.", "structure": {"cell": {"a": 13.281, "b": 6.338, "c": 10.014, "beta": 115.09}, "sites": [["Ba", "4e", 0, 0.4436, 0.25], ["Te", "4a", 0, 0, 0], ["Te", "8f", 0.2076, 0.0958, 0.8578], ["O", "8f", 0.0853, 0.1919, 0.6641], ["O", "8f", 0.0863, 0.2267, 0.1018], ["O", "8f", 0.1039, 0.0648, 0.406], ["O", "8f", 0.1943, 0.3813, 0.907]], "relaxed_in": "r²SCAN", "starting_structure": "a guess, made by putting other elements into another crystal's structure, and relaxing or resizing it with learned potentials"}, "values": {"static_permittivity": 15.1, "electronic_permittivity": 3.93, "ionic_permittivity": 11.2, "refractive_index": 1.98, "principal_refractive_indices": [1.876, 1.953, 2.114], "birefringence": 0.239, "reflectance_below_the_gap": 0.109, "electronic_polarisability_Å3_per_formula_unit": 22.5, "static_permittivity_tensor": [[11.4, 0, 4.4], [0, 9.12, 0], [4.4, 0, 24.9]], "electronic_permittivity_tensor": [[3.97, 0, 0.28], [0, 3.52, 0], [0.28, 0, 4.32]], "born_charges_e": [{"site": "Ba", "mean": 2.84, "tensor": [[2.66, 0, 0.04], [0, 3.48, 0], [-0.01, 0, 2.38]]}, {"site": "Te1", "mean": 5.52, "tensor": [[5.96, -0.53, -0.43], [0.96, 3.83, -0.97], [-0.01, -1.36, 6.76]]}, {"site": "Te2", "mean": 4.09, "tensor": [[3.8, 1.23, 0.9], [1.05, 3.01, 0.84], [0.71, 0.39, 5.45]]}, {"site": "O1", "mean": -2.15, "tensor": [[-1.41, 0.04, -0.62], [0.03, -1.47, -0.62], [-1.13, -0.34, -3.57]]}, {"site": "O2", "mean": -2.02, "tensor": [[-2.1, -0.39, -0.18], [-0.25, -1.9, -0.22], [-0.1, -0.2, -2.04]]}, {"site": "O3", "mean": -2.13, "tensor": [[-3.38, 0.46, 0.86], [1.09, -1.45, -0.2], [0.65, 0.01, -1.58]]}, {"site": "O4", "mean": -1.97, "tensor": [[-1.22, -0.24, -0.77], [0.31, -1.85, -0.43], [-0.13, -0.62, -2.83]]}], "infrared_active_frequencies_cm-1": [63, 69, 78, 87, 122, 128, 144, 145, 170, 176, 188, 209, 224, 238, 267, 278, 282, 295, 304, 343, 345, 372, 402, 424, 432, 444, 485, 501, 587, 595, 611, 615, 701, 702, 737, 758], "permittivity_that_each_adds": [0.04, 0.44, 0.82, 0.01, 0.5, 1.09, 0.02, 0.7, 2.11, 0.01, 0.03, 0.63, 0.16, 0.11, 0.02, 1.42, 0.31, 0.01, 0.71, 0.67, 0.06, 0.0, 0.28, 0.0, 0.07, 0.02, 0.12, 0.05, 0.16, 0.18, 0.21, 0.1, 0.09, 0.01, 0.03, 0.04], "other_optical_frequencies_cm-1": [66, 79, 102, 109, 116, 133, 168, 192, 198, 203, 217, 232, 239, 261, 261, 295, 295, 331, 373, 421, 429, 455, 457, 520, 540, 584, 606, 624, 655, 686, 686, 743, 745], "highest_polar_longitudinal_frequency_cm-1": 779}, "ground_state": {"method": "r²SCAN", "program": "dft", "energy_above_hull_meV_per_atom": 17, "magnetic_order": "none"}, "notes_on_the_results": {"notes": ["Of the 11.2 that the ions add to the mean permittivity, 2.11 comes from the vibration at 170 cm⁻¹ (kinetic energy 50% O and 45% Te), 1.42 from that at 278 cm⁻¹ (61% O and 39% Te) and 1.09 from that at 128 cm⁻¹ (49% Ba, 31% Te and 20% O). The lowest vibration that adds 0.1 or more is at 69 cm⁻¹ (58% Ba, 30% Te and 12% O), and adds 0.44. The polar vibrations' mean frequency, weighted by what each adds and taken over inverse squares, is 149 cm⁻¹.", "The lowest optical vibration's kinetic energy is 77% Te and 23% O, and the highest one's 85% O and 15% Te.", "The structure's symmetry forbids piezoelectricity.", "The remaining notes are on the crystal's structure and ground state.", "Another structure of this formula, one built by analogy in space group P4_2/m, lies 7 meV per atom below the crystal."]}, "run_times": {"this_property": ["r²SCAN DFPT Γ-point phonons, permittivity and Born charges with their ground state (24 atoms, 30 k-points, further k-points of its own for the field's response): 4.2 min on 16 vCPUs (Intel Xeon)."]}}